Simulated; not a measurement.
{"material": "Fm-3m Co₂MnSi(110) on Pm-3m BaSnO₃(110)", "family": "metals on semiconductors and insulators", "design": {"substrate": "BaSnO3", "film": "Co2MnSi", "fit": 1}, "method": "One abrupt interface between two stoichiometric slabs in vacuum, at 0 K, with the film strained to the substrate. Indices are on the axes of each space group's standard setting. Each crystal was relaxed beforehand in r²SCAN+rVV10 in VASP. The learned potential PET-MAD ranked its faces and endings, and with D3 chose the arrangement, and but for magnetic metals and some other magnets set the film's thinning and inner displacements and each slab's far face, which DFT holds as they are. r²SCAN+rVV10 in our DFT code (PAW, 480 eV, dipole correction) relaxed up to 6 Å on each side of the interface, and the same atoms of each slab alone, for up to three pairs of endings. The values are those of the pair with the highest work of separation less the cost of its two cuts, which is the potential's less what the bare slabs gain in DFT. Band edges are those of the unstrained bulk crystals in HSE06, plus any spin–orbit shift from r²SCAN in VASP, lined up by the atoms' potentials in each slab's middle, and followed to the interface along any field there.", "check_against_measurements": {"summary": "The barriers were compared with published measurements on 249 pairs, whatever face was measured and with a pair's two barriers related by its measured gap, and were 0.45 eV off for electrons and 0.53 for holes (root mean square), with the largest misses on wide gaps. Their differences between two substrates under one metal beat predicting none, though for electrons only narrowly without the gaps of over 5 eV, but those between two metals on one substrate didn't: they were 0.44 eV off against 0.38, though 70% of those measured at 0.2 eV or more had the right sign. The works were compared with those of 62 pairs, mostly from liquid drops on ceramics or glass and then raised by 28% (the median by which the solid metals' calculated surface energies exceed their liquids' measured surface tensions), and were 0.76 J/m² too high on average, most of all on nitrides, SiC and diamond, and their differences were worse than predicting none (1.04 against 0.54 J/m²). The dipole is unchecked. Where two metals' barriers were calculated to differ by 0.65 eV or more, the measured difference was typically a third of that, so a ranking of metals is the calculation's, and may not hold in real contacts. The 25 electron barriers that were calculated at 0.6 eV or less, with 1.5 eV or more for holes, were 0.5 eV too low on average. About a fifth of the library was added after this comparison: most of its magnets, ordered alloys and semimetals, every crystal of over 24 atoms, and those with Pr, Nd or a noble gas. Eleven electron barriers with those metals, seven of them Cr's, were then 0.77 eV off, or 0.43 without Cr on BN, which was 2.2 eV too low. Three more were stopped unfinished.", "properties": {"electron barrier": {"bar": "missed, with an error in a change of substrate of 0.63 eV, against a bar of 0.40 and 1.31 for predicting no change", "least_change_taken_as_resolved": "0.65 eV"}, "hole barrier": {"bar": "missed, with an error in a change of substrate of 0.80 eV, against a bar of 0.40 and 1.71 for predicting no change", "least_change_taken_as_resolved": "0.8 eV"}}, "failed": {"a barrier's change between two metals on one substrate": "an error of 0.44 eV, against a bar of 0.40 and 0.38 for predicting no change", "work of separation": "an error in a change of 1.04 J/m², against a bar of 0.45 and 0.54 for predicting no change"}}, "known_limit": "Against measurements of liquid metals on crystals with a gap, this method's works of separation did worse than predicting no change. They are those of ideal, clean faces, and can be many times the measured ones, above all on diamond, SiC and nitrides.", "warnings": ["Nothing tests how far the two crystals would react in time, or whether this interface could be grown. Other faces, endings or oxygen contents can give very different values."], "caution": "Some of these results are doubtful; see the notes after them.", "substrate": {"formula": "BaSnO3", "space_group": "Pm-3m", "lattice_lengths_A": [4.123, 4.123, 4.123], "face": "(110)", "cells_in_the_ending": 1, "outer_planes_before_relaxing": "O, BaSnO at 1.5 Å, O₂ at 2.9 Å (the cut goes through a plane of O₂, and leaves it partly filled, with O)", "on_the_relaxed_bare_face": "each element's outermost atom lies at a depth of 0.0 Å for O, 1.0 Å for Ba and 1.2 Å for Sn", "hse06_gap_eV": 2.58, "r2scan_rvv10_gap_without_spin_orbit_coupling_eV": 1.63, "spin_orbit_coupling_included": true, "bare_ionisation_energy_eV": 7.59, "bare_electron_affinity_eV": 5.01}, "film": {"formula": "Co2MnSi", "space_group": "Fm-3m", "lattice_lengths_A": [5.573, 5.573, 5.573], "face": "(110)", "cells_in_the_ending": 1, "outer_planes_before_relaxing": "Co₂MnSi, Co₂MnSi at 2.0 Å", "on_the_relaxed_bare_face": "each element's outermost atom lies at a depth of 0.0 Å for Mn, 0.0 Å for Co and 0.2 Å for Si", "note": "The lattice lengths are the unstrained crystal's, and the bare levels the strained film's.", "bare_work_function_eV": 4.7}, "fit": "1 cell of Co₂MnSi(110) on 1 of BaSnO₃(110), with [1-10] along [001], in 24.0 Å² and 59 atoms; the film is strained by +4.6% and +4.6% in the plane and −5.1% along its normal", "values": {"electron_barrier_eV": -0.35, "hole_barrier_eV": 2.93, "work_of_separation_J_per_m2": 1.73, "shortest_distance_across_A": 1.84, "interface_dipole_eV": 0.04}, "standard_errors": {"electron_barrier_eV": 0.35, "hole_barrier_eV": 0.35, "interface_dipole_eV": 0.35}, "definitions": {"electron_barrier_eV": "The substrate's conduction edge less the Fermi level.", "hole_barrier_eV": "The Fermi level less the substrate's valence edge.", "work_of_separation_J_per_m2": "The energy to part the interface into two relaxed slabs, with the film still strained.", "shortest_distance_across_A": "The shortest distance between an atom of the substrate and one of the film.", "interface_dipole_eV": "How far joining raises the film's levels against the substrate's, from where a common vacuum level puts them.", "standard_errors": "Rough allowances for tied endings, a field in a slab, charge in r²SCAN's bands or a semimetal's gap on the k-mesh. They aren't statistical, and leave out the method's own error."}, "search": ["the learned potential PET-MAD, with D3's dispersion, relaxed 32 placings, and has a work of separation of 2.19 J/m² for this one", "BaSnO₃ ends, before relaxing and in one cell of its face, in O, BaSnO at 1.5 Å, O₂ at 2.9 Å (the cut goes through a plane of O₂, and leaves it partly filled, with O)", "Co₂MnSi ends, before relaxing and in one cell of its face, in Co₂MnSi, Co₂MnSi at 2.0 Å", "the potential has no spin, and was given Ni in place of Co", "in the search, ferromagnetic Co₂MnSi kept its bulk's structure throughout"], "other_endings": [], "bonding": "shortest distance across 1.84 Å (Mn–O, the film's atom first); contacts within 1.17 times their covalent radii and 0.7 Å of both atoms' shortest: Mn–O 4.2 per nm² at 1.84 Å, Co–Ba 4.2 per nm² at 3.20 Å", "structure": {"cell_A": [[4.123, 0.0, 0.0], [0.0, 5.831, 0.0], [0.0, 0.0, 44.8]], "symbols": "O Ba Sn O O O Ba Sn O O O Ba Sn O O O Ba Sn O O O Ba Sn O O O Ba Sn O O O Ba Sn O O Co Co Mn Si Co Co Mn Si Co Co Mn Si Co Co Mn Si Co Co Mn Si Co Co Mn Si", "substrate_atoms": 35, "positions_from_the_learned_potential_A": [[2.06, 4.47, 6.94], [0.0, 5.68, 7.95], [2.06, 2.97, 8.19], [0.0, 2.62, 8.09], [2.06, 1.3, 9.39], [2.06, 4.23, 9.76], [4.12, 2.89, 11.07], [2.06, 5.83, 11.02], [4.12, 0.02, 11.02], [2.06, 4.37, 12.49], [2.06, 1.46, 12.49], [0.0, 0.0, 13.95], [2.06, 2.92, 13.95], [0.0, 2.92, 13.95], [2.06, 1.46, 15.41], [2.06, 4.37, 15.41], [0.0, 2.92, 16.86], [2.06, 0.0, 16.86], [0.0, 0.0, 16.86], [2.06, 4.37, 18.32], [2.06, 1.46, 18.32], [0.0, 0.0, 19.78], [2.06, 2.92, 19.78], [0.0, 2.92, 19.78], [2.06, 1.46, 21.24], [2.06, 4.37, 21.24], [4.12, 2.91, 22.65], [2.06, 5.83, 22.67], [4.12, 0.01, 22.73], [2.06, 4.32, 24.11], [2.06, 1.41, 24.24], [4.12, 0.0, 25.47], [2.06, 2.95, 25.66], [0.0, 2.91, 25.7], [2.06, 4.74, 26.8], [2.05, 0.49, 37.86], [2.05, 3.41, 37.86], [4.11, 1.95, 37.86], [4.11, 4.86, 37.86], [4.11, 3.41, 35.99], [4.11, 0.49, 35.99], [2.05, 4.86, 35.99], [2.05, 1.95, 35.99], [2.05, 0.49, 34.12], [2.05, 3.41, 34.12], [4.11, 1.95, 34.12], [4.11, 4.86, 34.12], [4.11, 3.41, 32.25], [4.11, 0.49, 32.25], [2.05, 4.86, 32.25], [2.05, 1.95, 32.25], [2.05, 0.49, 30.38], [2.05, 3.41, 30.38], [4.11, 1.95, 30.38], [4.11, 4.86, 30.38], [4.11, 3.41, 28.51], [4.11, 0.49, 28.51], [2.05, 4.86, 28.51], [2.05, 1.95, 28.51]], "relaxed_positions_A": [[2.06, 4.47, 6.94], [0.0, 5.68, 7.95], [2.06, 2.97, 8.19], [0.0, 2.62, 8.09], [2.06, 1.3, 9.39], [2.06, 4.23, 9.76], [4.12, 2.89, 11.07], [2.06, 5.83, 11.02], [4.12, 0.02, 11.02], [2.06, 4.37, 12.49], [2.06, 1.46, 12.49], [0.0, 0.0, 13.95], [2.06, 2.92, 13.95], [0.0, 2.92, 13.95], [2.06, 1.46, 15.41], [2.06, 4.37, 15.41], [0.0, 2.92, 16.86], [2.06, 0.0, 16.86], [0.0, 0.0, 16.86], [2.06, 4.37, 18.32], [2.06, 1.46, 18.32], [0.0, 0.0, 19.78], [2.06, 2.92, 19.78], [0.0, 2.92, 19.78], [2.06, 1.46, 21.24], [2.06, 4.37, 21.24], [4.12, 2.91, 22.7], [2.06, 5.82, 22.69], [4.12, 0.01, 22.7], [2.06, 4.29, 24.07], [2.06, 1.41, 24.24], [4.12, 0.0, 25.52], [2.06, 2.97, 25.68], [-0.0, 2.9, 25.7], [2.06, 4.73, 26.74], [2.06, 0.48, 38.11], [2.06, 3.4, 38.11], [4.12, 1.94, 38.11], [4.12, 4.86, 38.11], [4.12, 3.4, 36.24], [4.12, 0.48, 36.24], [2.06, 4.86, 36.24], [2.06, 1.94, 36.24], [2.06, 0.48, 34.37], [2.06, 3.4, 34.37], [4.12, 1.94, 34.37], [4.12, 4.86, 34.37], [4.11, 3.44, 32.45], [4.11, 0.45, 32.44], [2.05, 4.86, 32.45], [2.05, 1.94, 32.46], [2.05, 0.48, 30.54], [2.05, 3.39, 30.53], [4.11, 1.97, 30.54], [4.11, 4.83, 30.49], [4.11, 3.33, 28.54], [4.11, 0.55, 28.67], [2.05, 4.87, 28.57], [2.05, 1.92, 28.72]], "largest_force_eV_per_A": 0.05}, "notes_on_the_results": {"warnings": ["BaSnO₃'s bare levels, and so the dipole, are those of its partly filled plane, and may be far from a real surface's. So may the line-up, where the crystals hardly bond.", "The Fermi level has reached r²SCAN's own conduction band, whose carriers hold it back, so the barriers are less sure. The edges are read just behind the relaxed atoms.", "A negative barrier's size isn't reliable, since the edges were corrected after the charge had settled, and the k-mesh misses the band's extremum. It means that there is little or no barrier, and that the other is about the gap."]}, "run_times": ["structure search with the learned potential PET-MAD and D3 (59 atoms): 146 s on 16 vCPUs (AMD EPYC).", "r²SCAN+rVV10 potentials and edges of a bulk crystal in our DFT code (5 atoms): 8 s on 16 vCPUs (AMD EPYC).", "HSE06 band edges of a bulk crystal in our DFT code (5 atoms): 6 s on 16 vCPUs (AMD EPYC).", "r²SCAN+rVV10 relaxation of a slab in our DFT code, 3 runs (24 to 59 atoms): 33 to 987 s each on 16 vCPUs (AMD EPYC, Intel Xeon).", "r²SCAN+rVV10 single point of a slab in our DFT code, 3 runs (24 to 59 atoms): 35 to 354 s each on 16 vCPUs (AMD EPYC, Intel Xeon)."]}